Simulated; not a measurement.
{"formula": "LaGe3N5", "space_group": "P2_12_12_1", "property": "orbital make-up of the electronic states", "method": {"name": "r²SCAN, with Löwdin's projections of the states", "program": "our DFT code", "known_error": "In our tests on 61 crystals, our DFT code and VASP agreed within 0.05 eV on a centre and 1 point on a share nine times in ten, but another choice of orbitals often changes a share by 10 to 60% of itself, and typically moves a centre by 0.1 eV, or by 0.3 for an early metal's d and 0.7 for a metal's p."}, "notes": ["Our DFT code projects the states on free atoms' orbitals, made orthogonal by Löwdin's method, and our own script averages over energy, so counts and shares are approximate.", "A shell's centre is the mean energy of the middle 80% of its filled states, over all its element's atoms, and its marks are the means around their 10% and 90% points. Its count includes its share of the bonds, so a formally empty shell has one too.", "What a shell has below the lowest energy that is counted, as in the 2s bands of N, O and F, is left out, so its count can be short.", "Energies are from the valence-band top, and states are counted down to −12 eV, or −17 for Ge 4s. A shell may have gaps between its marks, so its centre is a mean and needn't be a level. Weight in a distant band can pull a mark far out, and the centre too.", "The shares of the highest filled and the lowest empty state are means over any states that are degenerate with them. Those within 0.3 eV can differ, since a flatter band nearby can outweigh that state.", "The d shell of La is wide enough to take in part of the neighbours' states, so its weight in the filled states can be too high.", "The f shell of La is empty in the free atom, so its count is mixed in from other states, and its weight in the filled states depends much on the projection.", "r²SCAN puts the empty f levels of La too low, so their share of the lowest empty states can be too high.", "The remaining notes are on the crystal's structure and ground state.", "The gap in r²SCAN is typically 20 to 30% too narrow, by our tests."], "caution": "Some of these results are doubtful; see the notes after them.", "values": {"filled_shells": {"La 5d": {"electrons_per_atom": 1.2, "centre_eV": -2.03, "lower_mark_eV": -5.0, "upper_mark_eV": -0.6}, "La 4f": {"electrons_per_atom": 0.2, "centre_eV": -1.38, "lower_mark_eV": -4.2, "upper_mark_eV": -0.3}, "Ge 4s": {"electrons_per_atom": 0.8, "centre_eV": -9.74, "lower_mark_eV": -16.1, "upper_mark_eV": -4.6}, "Ge 4p": {"electrons_per_atom": 1.2, "centre_eV": -4.2, "lower_mark_eV": -6.9, "upper_mark_eV": -1.8}, "N 2p": {"electrons_per_atom": 4.3, "centre_eV": -2.59, "lower_mark_eV": -6.7, "upper_mark_eV": -0.5}}, "shares_within_0.3_eV_of_the_valence_band_top_percent": {"N 2p": 89, "La 5d": 3, "La 4f": 2, "Ge 4p": 1, "the rest": 5}, "shares_within_0.3_eV_of_the_conduction_band_bottom_percent": {"Ge 4s": 22, "N 2p": 12, "La 4f": 7, "La 5d": 4, "Ge 4p": 3, "the rest": 53}, "shares_of_the_highest_filled_state_percent": {"N 2p": 93, "La 5d": 1, "La 4f": 1, "Ge 4p": 1, "the rest": 4}, "shares_of_the_lowest_empty_state_percent": {"Ge 4s": 22, "N 2p": 8, "La 5d": 4, "La 4f": 4, "Ge 4p": 2, "the rest": 59}}, "structure": {"cell": {"a": 4.995, "b": 8.23, "c": 11.803}, "sites": [["La", "4a", 0.0061, 0.0539, 0.179], ["Ge", "4a", 0.0023, 0.2911, 0.5831], ["Ge", "4a", 0.028, 0.1629, 0.8352], ["Ge", "4a", 0.0403, 0.4634, 0.0383], ["N", "4a", 0.0739, 0.3543, 0.9074], ["N", "4a", 0.1724, 0.3801, 0.1703], ["N", "4a", 0.1926, 0.2073, 0.6996], ["N", "4a", 0.202, 0.9804, 0.9012], ["N", "4a", 0.2332, 0.6435, 0.9813]], "relaxed_in": "r²SCAN", "starting_structure": "a guess, made by putting other elements into another crystal's structure, and relaxing or resizing it with learned potentials"}, "ground_state": {"method": "r²SCAN", "program": "our DFT code", "energy_above_hull_meV_per_atom": 0, "magnetic_order": "none"}, "notes_on_the_results": {"notes": ["The rest of the states lies in shells that aren't named, such as most elements' outer s, or in no orbital, as between the atoms. At the conduction-band bottom it is so large that the named shells are a poor description. Most metals' empty p shells aren't projected on, so their neighbours' counts and shares take in part of that weight."]}, "run_times": {"this_property": ["Our DFT code, r²SCAN single point with density of states (36 atoms, 45 k-points, 385-point k-mesh for the density of states): 1.9 min on 16 vCPUs (AMD EPYC)."]}}